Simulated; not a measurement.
{"series": "Adsorption of the methylsilanes on bare α-quartz SiO₂(0001), closed by siloxane bridges", "what_changes": "the number of methyl groups", "about": "These values are gathered from the members' own records, and the series may have further members that aren't given here. A pair of members is compared in the methods that have both. The methods disagree on it if two put it in opposite orders, each by more than any stated margin, and it's otherwise too close to tell if one is within that margin. Signs are counted likewise. A percentage is null where the mean size is within the margin. Agreement between methods doesn't show that they're right.", "quantities": [{"quantity": "adsorption energy, in eV", "methods_and_checks": ["Plane-wave PAW DFT, with one adsorbate in a periodic slab's cell. A learned potential proposed the poses, r²SCAN+rVV10 relaxed the best, and the other functionals took its lowest structure, which they relaxed again on metals and left as it was elsewhere, so another form may be lower in them. Each value is for the lowest structure found in which the adsorbate stays whole, counted from the clean slab and the free adsorbate, and is negative for binding. A member that reacted in every start, or in effect in its lowest structure, is missing. Reactions weren't searched for and no barrier was calculated, so a member with no remark on a lower product may be only metastable too. Members can also differ in their cell, as each one's coverage shows, and unlike surfaces in their slab's thickness and in how fully they're ended."], "members": [{"member": "SiH4", "note": "0.7 per nm²; no bond to the surface; its class is unchecked against measurements", "r²SCAN+rVV10": -0.17, "rev-vdW-DF2": -0.17, "RPBE-D3": -0.19, "HSE06-D3": -0.24, "ωB97M-V": -0.2}, {"member": "SiHMe3", "note": "0.7 per nm²; no bond to the surface; its class is unchecked against measurements", "r²SCAN+rVV10": -0.29, "rev-vdW-DF2": -0.28, "RPBE-D3": -0.35, "HSE06-D3": -0.4, "ωB97M-V": -0.33}, {"member": "SiMe4", "note": "0.7 per nm²; no bond to the surface; its class is unchecked against measurements", "r²SCAN+rVV10": -0.29, "rev-vdW-DF2": -0.28, "RPBE-D3": -0.36, "HSE06-D3": -0.4, "ωB97M-V": -0.34}], "agreement": {"margin": 0.05, "all methods": {"on_each_member's_sign": {"agree": 3, "disagree": 0}, "on_each_pair's_order": {"agree": 2, "disagree": 0, "too_close_to_tell": 1}}, "rev-vdW-DF2 against r²SCAN+rVV10": {"on_each_member's_sign": {"agree": 3, "disagree": 0}, "on_each_pair's_order": {"agree": 2, "disagree": 0, "too_close_to_tell": 1}, "mean_difference": 0.00667, "mean_absolute_difference_as_percent_of_the_mean_size": 2.7, "mean_absolute_difference_in_changes_between_members_as_percent_of_their_mean_size": 8.3}, "RPBE-D3 against r²SCAN+rVV10": {"on_each_member's_sign": {"agree": 3, "disagree": 0}, "on_each_pair's_order": {"agree": 2, "disagree": 0, "too_close_to_tell": 1}, "mean_difference": -0.05, "mean_absolute_difference_as_percent_of_the_mean_size": 20.0, "mean_absolute_difference_in_changes_between_members_as_percent_of_their_mean_size": 41.7}, "HSE06-D3 against r²SCAN+rVV10": {"on_each_member's_sign": {"agree": 3, "disagree": 0}, "on_each_pair's_order": {"agree": 2, "disagree": 0, "too_close_to_tell": 1}, "mean_difference": -0.0967, "mean_absolute_difference_as_percent_of_the_mean_size": 38.7, "mean_absolute_difference_in_changes_between_members_as_percent_of_their_mean_size": 33.3}, "ωB97M-V against r²SCAN+rVV10": {"on_each_member's_sign": {"agree": 3, "disagree": 0}, "on_each_pair's_order": {"agree": 2, "disagree": 0, "too_close_to_tell": 1}, "mean_difference": -0.04, "mean_absolute_difference_as_percent_of_the_mean_size": 16.0, "mean_absolute_difference_in_changes_between_members_as_percent_of_their_mean_size": 16.7}}}]}